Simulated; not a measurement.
{"formula": "FrEuZnTe3", "space_group": "Cmcm", "property": "magnetic ground state among collinear orders", "method": {"name": "r²SCAN+rVV10", "program": "dft", "known_error": "On compounds whose moments are Eu's in our tests, it told rightly whether a magnet has a net moment or is an antiferromagnet in 40 of 65, gave a net moment to 25 of the 51 antiferromagnets, and gave moments to all 6 that have no magnetic order."}, "notes": ["The moments are spins alone, and a site's is that within a sphere whose radius is about 0.4 of its atom's shortest bond.", "A label such as Te1 counts that element's sites, in the structure's order.", "The values with spin–orbit coupling rest on a further run, with no atom moved and the spins started along c. All the others leave it out.", "Nearly all the compounds of Fr from which the hull is built are copies of like elements' compounds, so a missing competing phase is likelier than usual.", "r²SCAN puts Eu's filled 4f levels too high, which narrows the gap of a compound of divalent Eu or closes it, and its volume can be 5% too small."], "caution": "Some of these results are doubtful; see the notes after them.", "values": {"magnetic_order": "antiferromagnetic", "kind_of_order_is_decided_in_this_method": false, "net_moment_μB_per_formula_unit": 0.0, "site_moments_μB": {"Eu": [6.57, -6.57], "Te1": [0.07, -0.07], "Te2": [0.11, -0.11]}, "with_spin_orbit": {"sizes_of_spin_moments_μB": {"Eu": 6.54}}, "without_it_on_the_same_k_points": {"sizes_of_spin_moments_μB": {"Eu": 6.56}}, "list_of_orders": [{"order": "the ground state's order (spins opposed in none of the Eu–Eu pairs at 4.44 Å, none at 6.00 Å and all at 8.78 Å)", "energy_meV_per_magnetic_atom": -1.4}, {"order": "parallel spins", "energy_meV_per_magnetic_atom": 0}, {"order": "spins opposed in none of the Eu–Eu pairs at 4.44 Å, half at 6.00 Å and all at 8.78 Å", "energy_meV_per_magnetic_atom": 3.3}, {"order": "spins opposed in none of the Eu–Eu pairs at 4.44 Å, half at 6.00 Å and none at 8.78 Å", "energy_meV_per_magnetic_atom": 3.7}, {"order": "spins opposed in none of the Eu–Eu pairs at 4.44 Å, all at 6.00 Å and all at 8.78 Å", "energy_meV_per_magnetic_atom": 7.7}]}, "structure": {"cell": {"a": 4.439, "b": 16.988, "c": 11.996}, "sites": [["Fr", "4c", 0, 0.261, 0.25], ["Eu", "4a", 0, 0, 0], ["Zn", "4c", 0, 0.5427, 0.25], ["Te", "4c", 0, 0.9471, 0.25], ["Te", "8f", 0, 0.3755, 0.5627]], "relaxed_in": "r²SCAN+rVV10", "starting_structure": "a guess, made by putting other elements into another crystal's structure, with its cell estimated from like compounds, by learned potentials and a fit to DFT's volumes"}, "ground_state": {"method": "r²SCAN+rVV10", "program": "dft", "energy_above_hull_meV_per_atom": 30}, "notes_on_the_results": {"notes": ["By their coarse meshes of k-points, the list's energies can be several meV off.", "The magnetic order is undecided, since the lowest states are too close to rank with confidence. One of them has a net moment of 6.1 μB per formula unit, and the values are for another. Spins are parallel out to 7.46 Å, and opposed in all of the Eu–Eu pairs at 8.78 Å and in none at 8.88 Å. The spins form alternating (010) layers, 8.5 Å apart. The pairs that Te bridges at over 140° are Eu–Te–Eu at 6.00 Å (147°), all parallel.", "This is the lowest state found from ten collinear starts. The list's distances and energies, per Eu, are from rougher runs with fewer k-points, on the structure relaxed from parallel spins. With the full k-points, and relaxed only where that promised a gain, this state lies 1.9 meV per Eu below parallel spins. Relaxing this order promised next to no gain, so its structure is the one to which the parallel start relaxed. The list leaves out further states, from +8.0 up.", "r²SCAN+rVV10 can choose the wrong magnetic order in a metal."]}}